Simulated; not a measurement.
{"series": "Paramagnetic pairs with Al on a site of La in hexagonal La₂O₃, at the charge +1", "what_changes": "its partner (a small v is a vacancy)", "about": "These values are gathered from the members' own records, and the series may have further members that aren't given here. A pair of members is compared in the methods that have both. The methods disagree on it if two put it in opposite orders, each by more than any stated margin, and it's otherwise too close to tell if one is within that margin. Signs are counted likewise. A percentage is null where the mean size is within the margin. Agreement between methods doesn't show that they're right.", "quantities": [{"quantity": "the principal hyperfine coupling of ¹³⁹La, for the shell and along the axis where it's largest in HSE06, in MHz", "methods_and_checks": ["These are calculated by DFT in VASP, in HSE06, a dielectric-dependent PBE0, r²SCAN and PBEsol, all at HSE06's static structure, with no spin–orbit coupling. Even in the hybrids, a small isotropic part can be off by tens of per cent or more for that reason, as each record's tests on radicals show. Each cell has one k-point. For the same spin density a coupling goes as 1/S. Against measured couplings, HSE06's median error in size was 7% for nuclei other than transition-metal guests' own, which passed our check, and 39% for those, which missed it: d³ and d⁵ ions were too small, and the d⁷ and d⁸ ions of Co, Ni and Cu too large."], "members": [{"member": "Al_La, S = 1/2", "HSE06": 31.5, "DD-PBE0": 29.0, "r²SCAN": 35.0, "PBEsol": 8.29}, {"member": "O_i, S = 1/2", "HSE06": 24.1, "DD-PBE0": 25.1, "r²SCAN": 33.6, "PBEsol": 31.1}, {"member": "Y_La, S = 1/2", "note": "perhaps not the lowest state", "HSE06": -33.0, "DD-PBE0": -33.0, "r²SCAN": -29.6, "PBEsol": -31.1}, {"member": "v_O, S = 1/2", "note": "on site 1 of O's 2 kinds (6 La at a mean 2.73 Å in the crystal)", "HSE06": 293.0, "DD-PBE0": 292.0, "r²SCAN": 315.0}]}, {"quantity": "the principal hyperfine coupling of ¹⁷O, for the shell and along the axis where it's largest in HSE06, in MHz", "methods_and_checks": ["These are calculated by DFT in VASP, in HSE06, a dielectric-dependent PBE0, r²SCAN and PBEsol, all at HSE06's static structure, with no spin–orbit coupling. Even in the hybrids, a small isotropic part can be off by tens of per cent or more for that reason, as each record's tests on radicals show. Each cell has one k-point. For the same spin density a coupling goes as 1/S. Against measured couplings, HSE06's median error in size was 7% for nuclei other than transition-metal guests' own, which passed our check, and 39% for those, which missed it: d³ and d⁵ ions were too small, and the d⁷ and d⁸ ions of Co, Ni and Cu too large."], "members": [{"member": "Al_La, S = 1/2", "HSE06": -293.0, "DD-PBE0": -290.0, "r²SCAN": -322.0, "PBEsol": -191.0}, {"member": "O_i, S = 1/2", "HSE06": -249.0, "DD-PBE0": -244.0, "r²SCAN": -259.0, "PBEsol": -186.0}, {"member": "Y_La, S = 1/2", "note": "perhaps not the lowest state", "HSE06": -272.0, "DD-PBE0": -266.0, "r²SCAN": -296.0, "PBEsol": -197.0}, {"member": "v_O, S = 1/2", "note": "on site 1 of O's 2 kinds (6 La at a mean 2.73 Å in the crystal)", "HSE06": -10.2, "DD-PBE0": -10.3, "r²SCAN": -11.0, "PBEsol": -10.2}], "agreement": {"margin": 1.0, "all methods": {"on_each_member's_sign": {"agree": 4, "disagree": 0}, "on_each_pair's_order": {"agree": 5, "disagree": 1}}, "DD-PBE0 against HSE06": {"on_each_member's_sign": {"agree": 4, "disagree": 0}, "on_each_pair's_order": {"agree": 6, "disagree": 0}, "mean_difference": 3.47, "mean_absolute_difference_as_percent_of_the_mean_size": 1.7, "mean_absolute_difference_in_changes_between_members_as_percent_of_their_mean_size": 2.3}, "r²SCAN against HSE06": {"on_each_member's_sign": {"agree": 4, "disagree": 0}, "on_each_pair's_order": {"agree": 6, "disagree": 0}, "mean_difference": -15.9, "mean_absolute_difference_as_percent_of_the_mean_size": 7.7, "mean_absolute_difference_in_changes_between_members_as_percent_of_their_mean_size": 11.3}, "PBEsol against HSE06": {"on_each_member's_sign": {"agree": 4, "disagree": 0}, "on_each_pair's_order": {"agree": 5, "disagree": 1}, "mean_difference": 60.0, "mean_absolute_difference_as_percent_of_the_mean_size": 29.1, "mean_absolute_difference_in_changes_between_members_as_percent_of_their_mean_size": 36.5}}}]}